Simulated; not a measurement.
{"series": "Pairs of F on a site of O with a defect on a site of Al in α-Al2O3, at the charge +1", "what_changes": "the partner", "about": "These values are gathered from the members' own records, and the series may have further members that aren't given here. A pair of members is compared in the methods that have both. The methods disagree on it if two put it in opposite orders, each by more than any stated margin, and it's otherwise too close to tell if one is within that margin. Signs are counted likewise. A percentage is null where the mean size is within the margin. Agreement between methods doesn't show that they're right.", "quantities": [{"quantity": "the relaxation volume with the Fermi level tied to the conduction band's edge, in Å³", "methods_and_checks": ["Plane-wave PAW DFT, from supercells' stresses, with each method on its own lattice. Against measurements, and as a share of their mean size, HSE06 missed the volumes of 12 dopants in Si, Ge, GaAs and diamond by 20% on average, the pressure shifts of 16 levels in Si, Ge, GaAs and InP by 19%, and the traceless dipoles of 6 defects in Si and diamond by 26%, with every clear sign right. Most of those levels' shifts are largely the band's own. No other host was checked, and so no oxide or nitride."], "members": [{"member": "C on a site of Al", "HSE06": 8.4, "DD-r²SCAN": 7.8, "r²SCAN": 8.0}, {"member": "Ca on a site of Al", "HSE06": 21.6, "DD-r²SCAN": 21.1, "r²SCAN": 21.1}, {"member": "Ga on a site of Al", "HSE06": 12.6, "DD-r²SCAN": 12.1, "r²SCAN": 12.4}, {"member": "Hf on a site of Al", "HSE06": 22.0, "DD-r²SCAN": 21.3, "r²SCAN": 21.8}, {"member": "La on a site of Al", "HSE06": 27.4, "DD-r²SCAN": 27.1, "r²SCAN": 27.5}, {"member": "Mg on a site of Al", "HSE06": 14.2, "DD-r²SCAN": 14.0, "HSEsol": 13.6}, {"member": "Y on a site of Al", "HSE06": 22.4, "DD-r²SCAN": 21.9, "r²SCAN": 22.2}, {"member": "Zn on a site of Al", "HSE06": 15.4, "DD-r²SCAN": 15.2}, {"member": "Zr on a site of Al", "HSE06": 21.6, "DD-r²SCAN": 21.2, "r²SCAN": 21.6}], "agreement": {"margin": 0.7, "all methods": {"on_each_member's_sign": {"agree": 9, "disagree": 0}, "on_each_pair's_order": {"agree": 31, "disagree": 0, "too_close_to_tell": 5}}, "DD-r²SCAN against HSE06": {"on_each_member's_sign": {"agree": 9, "disagree": 0}, "on_each_pair's_order": {"agree": 31, "disagree": 0, "too_close_to_tell": 5}, "mean_difference": -0.433, "mean_absolute_difference_as_percent_of_the_mean_size": 2.4, "mean_absolute_difference_in_changes_between_members_as_percent_of_their_mean_size": 2.9}, "r²SCAN against HSE06": {"on_each_member's_sign": {"agree": 7, "disagree": 0}, "on_each_pair's_order": {"agree": 16, "disagree": 0, "too_close_to_tell": 5}, "mean_difference": -0.2, "mean_absolute_difference_as_percent_of_the_mean_size": 1.2, "mean_absolute_difference_in_changes_between_members_as_percent_of_their_mean_size": 3.4}}}]}